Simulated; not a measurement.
{"formula": "V12NiSn3", "space_group": "Pmmm", "property": "Bader charges", "method": {"name": "r²SCAN, with Bader's analysis of the density", "program": "our DFT code", "known_error": "In our tests on over 100 crystals, our DFT code's and VASP's mean charges of an element differed by 0.01 e in the median, and by about 0.3 e at most, in perchlorates, where our DFT code's match a calculation with all the electrons."}, "notes": ["A Bader charge is not an oxidation state: in a salt it's usually smaller, and in an alloy it also counts how the atoms share the space.", "Our own script averages the atoms' charges, and gives any maximum of the density on a bond between two like atoms of a non-metal or metalloid to those atoms.", "Electrons between the atoms, as in an electride, count as an atom's unless the density has a maximum there.", "The values leave out spin–orbit coupling.", "The remaining notes are on the crystal's structure and ground state.", "r²SCAN can give a metal moments that are too large, or that the real one lacks, and can choose the wrong order."], "caution": "The crystal's structure or ground state is in some doubt; see the notes after the results.", "structure": {"cell": {"a": 4.912, "b": 4.923, "c": 9.857}, "sites": [["V", "2m", 0, 0.2633, 0], ["V", "2n", 0, 0.2462, 0.5], ["V", "2s", 0.5, 0, 0.1163], ["V", "2s", 0.5, 0, 0.3715], ["V", "4x", 0.256, 0.5, 0.2355], ["Ni", "1f", 0.5, 0.5, 0], ["Sn", "1h", 0.5, 0.5, 0.5], ["Sn", "2q", 0, 0, 0.2484]], "relaxed_in": "r²SCAN", "starting_structure": "a guess, made by putting other elements into a known structure and scaling its cell"}, "values": {"mean_charges_e": {"V": 0.43, "Ni": -1.32, "Sn": -1.26}, "mean_basin_volumes_Å3": {"V": 12.8, "Ni": 16.8, "Sn": 22.5}}, "ground_state": {"method": "r²SCAN", "program": "our DFT code", "energy_above_hull_meV_per_atom": 57, "magnetic_order": "antiferromagnetic"}, "notes_on_the_results": {"notes": ["The remaining notes are on the crystal's structure and ground state.", "In its magnetic order, a distortion strains the crystal by up to 0.3% and shifts atoms by up to 0.08 Å, which is averaged out in the structure that is given."]}, "run_times": {"this_property": ["Our DFT code, r²SCAN single point with Bader charges (16 atoms, 384 k-points, spin-polarised): 6.8 min on 16 vCPUs (Intel Xeon)."]}}